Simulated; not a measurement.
{"series": "B at the Σ11 (332)[1-10] symmetric tilt boundary of bcc metals", "what_changes": "the host", "about": "These values are gathered from the members' own records, and the series may have further members that aren't given here. A pair of members is compared in the methods that have both. The methods disagree on it if two put it in opposite orders, each by more than any stated margin, and it's otherwise too close to tell if one is within that margin. Signs are counted likewise. A percentage is null where the mean size is within the margin. Agreement between methods doesn't show that they're right.", "quantities": [{"quantity": "segregation energy, in eV: the guest's lowest form at the boundary less its lowest in the bulk, so negative where it's bound", "methods_and_checks": ["r²SCAN relaxations, from a learned potential's search, with the other methods as single points on those structures, scaled to their own lattices. They're at 0 K, with one guest in a small periodic cell. In our tests on 14 cases in metals, twice the area moved the lowest segregation energy by 0.04 eV on average (6% of the mean size, and at most 0.20 eV), and the change in the work of separation by 0.05 eV on average (5% of the mean size, and at most 0.39 eV). Harder searches on other potentials found a form over 0.05 eV lower, in the bulk or at the boundary, in none of 40 random cases, and on the faces in 1 of 40. This sort missed its lab check, of segregation energies in metals. Differences between guests' enthalpies in one metal were off by 0.43 eV, or 139% of their measured size. The median of three of our higher-energy boundaries stood for a polycrystal. Ours is the lowest site's energy at 0 K, while a measurement is made hot, and averages over many sites."], "members": [{"member": "Mo", "r²SCAN": -2.35, "PBEsol": -2.3, "RPBE": -2.07}, {"member": "W", "r²SCAN": -2.97, "PBEsol": -2.93, "RPBE": -2.74}], "agreement": {"margin": 0.05, "all methods": {"on_each_member's_sign": {"agree": 2, "disagree": 0}, "on_each_pair's_order": {"agree": 1, "disagree": 0}}, "PBEsol against r²SCAN": {"on_each_member's_sign": {"agree": 2, "disagree": 0}, "on_each_pair's_order": {"agree": 1, "disagree": 0}, "mean_difference": 0.045, "mean_absolute_difference_as_percent_of_the_mean_size": 1.7, "mean_absolute_difference_in_changes_between_members_as_percent_of_their_mean_size": 1.6}, "RPBE against r²SCAN": {"on_each_member's_sign": {"agree": 2, "disagree": 0}, "on_each_pair's_order": {"agree": 1, "disagree": 0}, "mean_difference": 0.255, "mean_absolute_difference_as_percent_of_the_mean_size": 9.6, "mean_absolute_difference_in_changes_between_members_as_percent_of_their_mean_size": 8.1}}}, {"quantity": "change in the ideal work of separation, in eV for each guest, when the boundary is parted into two free faces, with the guest in its lowest form on or just under either face", "methods_and_checks": ["r²SCAN relaxations, from a learned potential's search, with the other methods as single points on those structures, scaled to their own lattices. They're at 0 K, with one guest in a small periodic cell. In our tests on 14 cases in metals, twice the area moved the lowest segregation energy by 0.04 eV on average (6% of the mean size, and at most 0.20 eV), and the change in the work of separation by 0.05 eV on average (5% of the mean size, and at most 0.39 eV). Harder searches on other potentials found a form over 0.05 eV lower, in the bulk or at the boundary, in none of 40 random cases, and on the faces in 1 of 40. This sort passed its lab check, of the sign of a guest's effect on cohesion in metals. Most of those measurements are loose, and the size of the change is unchecked."], "members": [{"member": "Mo", "r²SCAN": 0.31, "PBEsol": 0.28, "RPBE": 0.31}, {"member": "W", "r²SCAN": 0.4, "PBEsol": 0.44, "RPBE": 0.47}], "agreement": {"margin": 0.05, "all methods": {"on_each_member's_sign": {"agree": 2, "disagree": 0}, "on_each_pair's_order": {"agree": 1, "disagree": 0}}, "PBEsol against r²SCAN": {"on_each_member's_sign": {"agree": 2, "disagree": 0}, "on_each_pair's_order": {"agree": 1, "disagree": 0}, "mean_difference": 0.005, "mean_absolute_difference_as_percent_of_the_mean_size": 9.9, "mean_absolute_difference_in_changes_between_members_as_percent_of_their_mean_size": 77.8}, "RPBE against r²SCAN": {"on_each_member's_sign": {"agree": 2, "disagree": 0}, "on_each_pair's_order": {"agree": 1, "disagree": 0}, "mean_difference": 0.035, "mean_absolute_difference_as_percent_of_the_mean_size": 9.9, "mean_absolute_difference_in_changes_between_members_as_percent_of_their_mean_size": 77.8}}}]}